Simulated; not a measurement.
{"material": "Pnma GeS(001) on Ia-3d Gd₃Ga₅O₁₂(110)", "family": "junctions of semiconductors and insulators", "design": {"substrate": "Gd3Ga5O12", "film": "GeS", "fit": 1}, "method": "One abrupt interface between two stoichiometric slabs in vacuum, at 0 K, with the film strained to the substrate. Indices are on the axes of each space group's standard setting. Each crystal was relaxed beforehand in r²SCAN+rVV10 in VASP. The learned potential PET-MAD ranked its faces and endings, and with D3 chose the arrangement, and but for magnetic metals and some other magnets set the film's thinning and inner displacements and each slab's far face, which DFT holds as they are. r²SCAN+rVV10 in our DFT code (PAW, 480 eV, dipole correction) relaxed up to 6 Å on each side of the interface, and the same atoms of each slab alone, for up to three pairs of endings. The values are those of the pair with the highest work of separation less the cost of its two cuts, which is the potential's less what the bare slabs gain in DFT. Band edges are those of the unstrained bulk crystals in HSE06, plus any spin–orbit shift from r²SCAN in VASP, lined up by the atoms' potentials in each slab's middle, and followed to the interface along any field there.", "check_against_measurements": {"summary": "The valence offsets were compared with published measurements on 103 pairs, whatever face was measured, and the conduction offsets on 40, many of them derived from measured gaps. They were 0.91 and 0.93 eV off (root mean square). Half of the valence offsets were within 0.38 eV, but 19 missed by over 1 eV, and the worst by 3.9 eV. Sorted afterwards, those with a face that is said to be made neutral by a partly filled plane, or with a warning of a field, did no better than predicting no change, and those with a gap of over 6 eV were about 1.2 eV off. The work and the dipole are unchecked. About a fifth of the library was added after this comparison: most of its magnets, ordered alloys and semimetals, every crystal of over 24 atoms, and those with Pr, Nd or a noble gas.", "properties": {"valence offset": {"bar": "missed, with a mean error in a change of 0.92 eV, against a bar of 0.35 and 1.76 for predicting no change", "least_change_taken_as_resolved": "0.95 eV"}, "conduction offset": {"bar": "missed, with a mean error in a change of 0.70 eV, against a bar of 0.35 and 1.42 for predicting no change", "least_change_taken_as_resolved": "0.95 eV"}}}, "known_limit": "Where our DFT code holds a lanthanide's 4f shell in the core, it uses pslibrary's PAW files with an added f projector. That projector was set by agreement with VASP, so a repeat in VASP isn't wholly independent.", "warnings": ["The 4f electrons of Gd are held in the core, as for a trivalent atom, by pslibrary's PAW files with an added f projector that was set by agreement with VASP.", "Only those faces of Gd₃Ga₅O₁₂ that have small cells were tried, so it may have one of lower energy.", "Nothing tests how far the two crystals would react in time, or whether this interface could be grown. Other faces, endings or oxygen contents can give very different values."], "caution": "Some of these results are doubtful; see the notes after them.", "substrate": {"formula": "Gd3Ga5O12", "space_group": "Ia-3d", "lattice_lengths_A": [12.321, 12.321, 12.321], "face": "(110)", "cells_in_the_ending": 1, "outer_planes_before_relaxing": "O, GdGa at 0.4 Å, O₃ at 0.9 Å, Gd₂Ga₂O₄ at 1.6 Å (the cut goes through a plane of O₄, and leaves it partly filled, with O)", "on_the_relaxed_bare_face": "each element's outermost atom lies at a depth of 0.0 Å for O, 0.7 Å for Gd and 0.7 Å for Ga", "hse06_gap_eV": 5.2, "r2scan_rvv10_gap_without_spin_orbit_coupling_eV": 4.09, "spin_orbit_coupling_included": true, "bare_ionisation_energy_eV": 6.67, "bare_electron_affinity_eV": 1.47}, "film": {"formula": "GeS", "space_group": "Pnma", "lattice_lengths_A": [10.519, 3.602, 4.409], "face": "(001)", "cells_in_the_ending": 1, "outer_planes_before_relaxing": "Ge, S₂ at 1.6 Å, Ge at 2.2 Å", "on_the_relaxed_bare_face": "each element's outermost atom lies at a depth of 0.0 Å for Ge and 1.3 Å for S", "note": "The lattice lengths are the unstrained crystal's, and the bare levels the strained film's.", "hse06_gap_eV": 1.69, "r2scan_rvv10_gap_without_spin_orbit_coupling_eV": 1.3, "spin_orbit_coupling_included": true, "bare_ionisation_energy_eV": 5.13, "bare_electron_affinity_eV": 3.44}, "fit": "3 cells of GeS(001) on 1 of Gd₃Ga₅O₁₂(110), with [010] along [1-1-1], in 107.3 Å² and 320 atoms; the film is strained by −1.3% and −4.4% in the plane and +2.5% along its normal", "values": {"valence_offset_eV": 3.33, "conduction_offset_eV": -0.18, "work_of_separation_J_per_m2": 1.48, "shortest_distance_across_A": 1.78, "interface_dipole_eV": 1.79, "alignment": "straddling (type I), with the lower conduction edge in GeS and the higher valence edge in GeS"}, "standard_errors": {}, "definitions": {"valence_offset_eV": "The film's valence edge less the substrate's.", "conduction_offset_eV": "The film's conduction edge less the substrate's.", "work_of_separation_J_per_m2": "The energy to part the interface into two relaxed slabs, with the film still strained.", "shortest_distance_across_A": "The shortest distance between an atom of the substrate and one of the film.", "interface_dipole_eV": "How far joining raises the film's levels against the substrate's, from where a common vacuum level puts them."}, "search": ["the learned potential PET-MAD, with D3's dispersion, relaxed 32 placings, and has a work of separation of 1.50 J/m² for this one", "Gd₃Ga₅O₁₂ ends, before relaxing and in one cell of its face, in O, GdGa at 0.4 Å, O₃ at 0.9 Å, Gd₂Ga₂O₄ at 1.6 Å (the cut goes through a plane of O₄, and leaves it partly filled, with O)", "GeS ends, before relaxing and in one cell of its face, in Ge, S₂ at 1.6 Å, Ge at 2.2 Å", "the potential has no spin, and was given Y in place of Gd"], "other_endings": [], "bonding": "shortest distance across 1.78 Å (Ge–O, the film's atom first); contacts within 1.17 times their covalent radii and 0.7 Å of both atoms' shortest: Ge–O 4.7 per nm² at 1.78–1.96 Å, S–Ga 2.8 per nm² at 2.26–2.33 Å, S–Gd 3.7 per nm² at 2.76–2.95 Å", "structure": {"cell_A": [[10.67, 0.0, 0.0], [-3.557, 10.06, 0.0], [0.0, 0.0, 60.48]], "symbols": "O Gd Ga O O O Gd Gd Ga Ga O O O O O O O O Ga Ga Ga Ga O O O O O O O O Gd Gd Ga Ga O O O O Gd Gd Ga Ga O O O O Gd Gd Ga Ga O O O O O O O O Ga Ga Ga Ga O O O O O O O O Gd Gd Ga Ga O O O O Gd Gd Ga Ga O O O O Gd Gd Ga Ga O O O O O O O O Ga Ga Ga Ga O O O O O O O O Gd Gd Ga Ga O O O O Gd Gd Ga Ga O O O O Gd Gd Ga Ga O O O O O O O O Ga Ga Ga Ga O O O O O O O O Gd Gd Ga Ga O O O O Gd Gd Ga Ga O O O O Gd Gd Ga Ga O O O O O O O O Ga Ga Ga Ga O O O O O O O O Gd Gd Ga Ga O O O Gd Ga O Ge S S Ge Ge S S Ge Ge S S Ge Ge S S Ge Ge S S Ge Ge S S Ge Ge S S Ge Ge S S Ge Ge S S Ge Ge S S Ge Ge S S Ge Ge S S Ge Ge S S Ge Ge S S Ge Ge S S Ge Ge S S Ge Ge S S Ge Ge S S Ge Ge S S Ge Ge S S Ge Ge S S Ge Ge S S Ge Ge S S Ge Ge S S Ge Ge S S Ge Ge S S Ge Ge S S Ge Ge S S Ge Ge S S Ge Ge S S Ge", "substrate_atoms": 200, "positions_from_the_learned_potential_A": [[2.56, 2.53, 7.26], [6.32, 5.04, 7.95], [4.1, 2.23, 7.96], [5.38, 1.04, 8.06], [2.32, 5.17, 8.33], [-0.43, 5.06, 8.26], [0.99, 3.29, 8.55], [0.98, 6.77, 8.79], [4.29, 8.15, 8.93], [8.16, 1.79, 8.87], [9.82, 1.32, 8.52], [2.63, 8.53, 8.61], [7.59, 6.22, 9.02], [4.85, 3.75, 8.89], [4.89, 6.44, 8.92], [7.63, 3.52, 8.88], [0.24, 8.87, 9.49], [1.49, 1.21, 9.61], [-0.01, 0.18, 9.89], [-1.66, 5.09, 9.7], [3.52, 5.0, 9.75], [1.76, 10.02, 9.62], [7.11, 1.03, 10.12], [5.54, 8.97, 9.92], [2.28, 3.66, 10.52], [-0.49, 6.43, 10.57], [-0.56, 3.7, 10.58], [2.34, 6.36, 10.65], [-2.67, 8.69, 10.78], [4.42, 1.46, 10.78], [6.35, 6.92, 10.82], [6.22, 3.09, 10.87], [2.61, 1.88, 10.87], [-0.85, 8.24, 10.79], [4.83, 4.97, 11.25], [7.64, 5.02, 11.3], [2.27, 9.33, 11.53], [10.12, 0.77, 11.62], [0.89, 5.03, 11.93], [7.97, 0.0, 12.02], [2.67, 7.58, 11.97], [9.74, 2.55, 11.95], [4.48, 7.76, 12.3], [7.96, 2.33, 12.36], [-0.49, 8.73, 12.56], [2.25, 1.33, 12.59], [4.44, 0.62, 12.98], [-2.65, 9.42, 13.03], [8.01, 5.63, 12.99], [4.44, 4.42, 12.98], [5.45, 2.86, 13.02], [7.01, 7.2, 13.02], [0.12, 3.26, 13.28], [1.66, 6.8, 13.28], [-0.87, 5.91, 13.37], [2.65, 4.15, 13.37], [5.8, 9.47, 13.86], [6.64, 0.59, 13.86], [7.11, 2.51, 14.1], [1.78, 2.51, 14.1], [5.34, 7.54, 14.1], [0.0, 7.54, 14.1], [4.87, 5.62, 14.34], [7.58, 4.44, 14.34], [0.87, 9.18, 14.83], [0.91, 0.88, 14.83], [3.43, 1.77, 14.92], [-1.66, 8.29, 14.92], [8.77, 2.18, 15.16], [3.68, 7.88, 15.16], [-0.89, 4.4, 15.19], [2.67, 5.66, 15.19], [2.67, 9.43, 15.19], [9.78, 0.63, 15.19], [0.47, 6.38, 15.65], [1.31, 3.68, 15.65], [6.21, 7.36, 15.88], [6.24, 2.7, 15.88], [2.67, 0.0, 16.28], [6.22, 5.03, 16.28], [-2.67, 7.54, 16.28], [4.45, 2.51, 16.28], [8.42, 5.79, 16.67], [4.03, 4.27, 16.67], [9.42, 0.05, 16.91], [3.03, 10.01, 16.91], [4.45, 8.17, 17.37], [8.0, 1.89, 17.37], [0.89, 3.14, 17.37], [0.89, 6.92, 17.37], [2.69, 6.48, 17.4], [-0.91, 3.58, 17.4], [4.08, 1.31, 17.64], [-2.3, 8.75, 17.64], [1.25, 1.37, 17.73], [0.52, 8.69, 17.73], [7.24, 3.95, 18.22], [5.21, 6.11, 18.22], [3.56, 5.03, 18.46], [5.34, 0.0, 18.46], [0.0, 0.0, 18.46], [-1.78, 5.03, 18.46], [-0.12, 6.11, 18.69], [1.9, 3.95, 18.69], [5.86, 8.69, 19.18], [6.59, 1.37, 19.18], [3.03, 8.75, 19.28], [9.42, 1.31, 19.28], [4.43, 3.58, 19.51], [8.02, 6.48, 19.51], [2.67, 1.89, 19.55], [-0.89, 8.17, 19.55], [6.22, 6.92, 19.55], [6.22, 3.14, 19.55], [-2.3, 10.01, 20.0], [4.08, 0.05, 20.0], [-1.31, 4.27, 20.24], [3.09, 5.79, 20.24], [8.0, 0.0, 20.63], [0.89, 5.03, 20.63], [-0.89, 2.51, 20.63], [2.67, 7.54, 20.63], [0.91, 2.7, 21.03], [0.87, 7.36, 21.03], [6.64, 3.68, 21.26], [5.8, 6.38, 21.26], [8.0, 5.66, 21.72], [4.45, 4.4, 21.72], [4.45, 0.63, 21.72], [-2.67, 9.43, 21.72], [-1.66, 7.88, 21.76], [3.43, 2.18, 21.76], [3.68, 8.29, 21.99], [8.77, 1.77, 21.99], [6.24, 0.88, 22.09], [6.21, 9.18, 22.09], [2.25, 4.44, 22.58], [-0.47, 5.62, 22.58], [0.0, 7.54, 22.81], [5.34, 7.54, 22.81], [1.78, 2.51, 22.81], [7.11, 2.51, 22.81], [1.31, 0.59, 23.05], [0.47, 9.47, 23.05], [7.98, 4.15, 23.54], [4.46, 5.91, 23.54], [6.99, 6.8, 23.63], [5.46, 3.26, 23.63], [1.65, 7.25, 23.85], [0.12, 2.84, 23.87], [2.67, 9.43, 23.86], [9.79, 0.63, 23.9], [-0.88, 4.38, 23.89], [2.66, 5.71, 23.83], [7.6, 1.35, 24.37], [4.83, 8.72, 24.37], [2.64, 2.29, 24.59], [-0.88, 7.75, 24.62], [6.23, 5.01, 24.91], [2.63, 0.0, 24.95], [4.42, 2.55, 24.99], [7.99, 7.56, 24.98], [4.8, 0.76, 25.31], [-3.09, 9.33, 25.36], [2.29, 5.11, 25.5], [-0.51, 4.92, 25.64], [0.97, 3.12, 26.07], [0.88, 6.92, 26.03], [4.38, 8.19, 26.08], [8.03, 1.83, 26.1], [9.84, 1.45, 26.14], [2.58, 8.59, 26.11], [7.64, 6.25, 26.27], [4.96, 3.74, 26.29], [4.79, 6.41, 26.41], [7.69, 3.58, 26.55], [0.15, 8.94, 27.06], [1.76, 1.02, 27.1], [0.1, 0.05, 27.26], [8.9, 4.99, 27.12], [3.53, 5.01, 27.05], [5.23, 0.07, 27.02], [6.94, 0.9, 27.31], [5.4, 8.92, 27.44], [2.59, 3.46, 27.43], [-0.62, 6.45, 27.86], [-0.25, 3.94, 28.13], [2.0, 6.03, 27.83], [-2.78, 8.49, 28.01], [4.61, 1.35, 28.3], [6.33, 6.87, 28.05], [6.19, 3.08, 28.28], [2.87, 1.93, 28.36], [-1.02, 8.25, 28.32], [4.76, 5.0, 28.64], [7.66, 5.1, 28.76], [10.19, 0.91, 28.93], [8.13, 0.08, 29.12], [9.73, 2.65, 29.36], [7.92, 2.23, 29.32], [7.73, 0.11, 53.22], [2.4, 9.16, 51.95], [4.18, 2.13, 51.87], [2.39, 6.72, 51.37], [2.4, 1.69, 50.3], [4.17, 7.09, 49.8], [2.4, 4.04, 49.63], [4.17, 9.45, 49.08], [4.17, 4.38, 48.04], [2.39, 9.08, 47.49], [4.17, 2.05, 47.32], [2.39, 6.75, 46.76], [2.39, 1.72, 45.73], [4.17, 7.08, 45.17], [2.4, 4.06, 45.06], [4.18, 9.43, 44.5], [4.18, 4.39, 43.46], [2.4, 9.09, 42.91], [4.17, 2.05, 42.8], [2.39, 6.75, 42.24], [2.39, 1.72, 41.21], [4.17, 7.08, 40.65], [2.4, 4.06, 40.54], [4.18, 9.43, 39.99], [4.18, 4.39, 38.95], [2.4, 9.09, 38.4], [4.17, 2.05, 38.28], [2.39, 6.75, 37.72], [2.39, 1.72, 36.69], [4.17, 7.08, 36.14], [2.38, 4.05, 35.94], [4.16, 9.46, 35.52], [4.15, 4.36, 34.34], [2.38, 9.03, 33.97], [4.16, 1.95, 33.8], [0.92, 6.83, 31.17], [2.38, 1.01, 32.49], [2.62, 8.28, 30.23], [2.57, 3.07, 30.4], [4.09, 4.85, 30.35], [0.62, 0.11, 53.22], [5.95, 9.16, 51.95], [7.73, 2.13, 51.87], [5.95, 6.72, 51.37], [5.96, 1.69, 50.3], [7.73, 7.09, 49.8], [5.95, 4.04, 49.63], [-2.94, 9.45, 49.08], [7.73, 4.38, 48.04], [5.95, 9.08, 47.49], [7.73, 2.05, 47.32], [5.95, 6.75, 46.76], [5.95, 1.72, 45.73], [7.73, 7.08, 45.17], [5.96, 4.06, 45.06], [-2.93, 9.43, 44.5], [7.73, 4.39, 43.46], [5.96, 9.09, 42.91], [7.73, 2.05, 42.8], [5.95, 6.75, 42.24], [5.95, 1.72, 41.21], [7.73, 7.08, 40.65], [5.96, 4.06, 40.54], [-2.93, 9.43, 39.99], [7.73, 4.39, 38.95], [5.96, 9.09, 38.4], [7.73, 2.05, 38.28], [5.95, 6.75, 37.72], [5.95, 1.72, 36.69], [7.72, 7.1, 36.15], [5.94, 4.06, 35.92], [-2.92, 9.48, 35.52], [7.73, 4.36, 34.34], [5.94, 9.04, 33.97], [7.71, 1.95, 33.89], [4.04, 7.13, 31.74], [5.95, 1.0, 32.53], [5.95, 7.95, 30.57], [5.99, 3.8, 31.17], [7.84, 5.1, 30.61], [4.18, 0.11, 53.22], [-1.16, 9.16, 51.95], [0.62, 2.13, 51.87], [-1.16, 6.72, 51.37], [9.51, 1.69, 50.3], [0.61, 7.09, 49.8], [-1.16, 4.04, 49.63], [0.62, 9.45, 49.08], [0.61, 4.38, 48.04], [-1.16, 9.08, 47.49], [0.62, 2.05, 47.32], [-1.17, 6.75, 46.76], [9.5, 1.72, 45.73], [0.61, 7.08, 45.17], [-1.16, 4.06, 45.06], [0.62, 9.43, 44.5], [0.62, 4.39, 43.46], [-1.15, 9.09, 42.91], [0.62, 2.05, 42.8], [-1.17, 6.75, 42.24], [9.5, 1.72, 41.21], [0.61, 7.08, 40.65], [-1.16, 4.06, 40.54], [0.62, 9.43, 39.99], [0.62, 4.39, 38.95], [-1.15, 9.09, 38.4], [0.62, 2.05, 38.28], [-1.17, 6.75, 37.72], [9.5, 1.72, 36.69], [0.62, 7.1, 36.16], [-1.17, 4.07, 35.95], [0.62, 9.49, 35.53], [0.6, 4.4, 34.35], [-1.13, 9.0, 34.02], [0.6, 1.98, 33.82], [7.88, 7.34, 31.86], [9.47, 1.04, 32.58], [-0.85, 8.31, 30.58], [-1.0, 3.92, 31.25], [0.69, 5.49, 28.9]], "relaxed_positions_A": [[2.56, 2.53, 7.26], [6.32, 5.04, 7.95], [4.1, 2.23, 7.96], [5.38, 1.04, 8.06], [2.32, 5.17, 8.33], [-0.43, 5.06, 8.26], [0.99, 3.29, 8.55], [0.98, 6.77, 8.79], [4.29, 8.15, 8.93], [8.16, 1.79, 8.87], [9.82, 1.32, 8.52], [2.63, 8.53, 8.61], [7.59, 6.22, 9.02], [4.85, 3.75, 8.89], [4.89, 6.44, 8.92], [7.63, 3.52, 8.88], [0.24, 8.87, 9.49], [1.49, 1.21, 9.61], [-0.01, 0.18, 9.89], [-1.66, 5.09, 9.7], [3.52, 5.0, 9.75], [1.76, 10.02, 9.62], [7.11, 1.03, 10.12], [5.54, 8.97, 9.92], [2.28, 3.66, 10.52], [-0.49, 6.43, 10.57], [-0.56, 3.7, 10.58], [2.34, 6.36, 10.65], [-2.67, 8.69, 10.78], [4.42, 1.46, 10.78], [6.35, 6.92, 10.82], [6.22, 3.09, 10.87], [2.61, 1.88, 10.87], [-0.85, 8.24, 10.79], [4.83, 4.97, 11.25], [7.64, 5.02, 11.3], [2.27, 9.33, 11.53], [10.12, 0.77, 11.62], [0.89, 5.03, 11.93], [7.97, 0.0, 12.02], [2.67, 7.58, 11.97], [9.74, 2.55, 11.95], [4.48, 7.76, 12.3], [7.96, 2.33, 12.36], [-0.49, 8.73, 12.56], [2.25, 1.33, 12.59], [4.44, 0.62, 12.98], [-2.65, 9.42, 13.03], [8.01, 5.63, 12.99], [4.44, 4.42, 12.98], [5.45, 2.86, 13.02], [7.01, 7.2, 13.02], [0.12, 3.26, 13.28], [1.66, 6.8, 13.28], [-0.87, 5.91, 13.37], [2.65, 4.15, 13.37], [5.8, 9.47, 13.86], [6.64, 0.59, 13.86], [7.11, 2.51, 14.1], [1.78, 2.51, 14.1], [5.34, 7.54, 14.1], [0.0, 7.54, 14.1], [4.87, 5.62, 14.34], [7.58, 4.44, 14.34], [0.87, 9.18, 14.83], [0.91, 0.88, 14.83], [3.43, 1.77, 14.92], [-1.66, 8.29, 14.92], [8.77, 2.18, 15.16], [3.68, 7.88, 15.16], [-0.89, 4.4, 15.19], [2.67, 5.66, 15.19], [2.67, 9.43, 15.19], [9.78, 0.63, 15.19], [0.47, 6.38, 15.65], [1.31, 3.68, 15.65], [6.21, 7.36, 15.88], [6.24, 2.7, 15.88], [2.67, 0.0, 16.28], [6.22, 5.03, 16.28], [-2.67, 7.54, 16.28], [4.45, 2.51, 16.28], [8.42, 5.79, 16.67], [4.03, 4.27, 16.67], [9.42, 0.05, 16.91], [3.03, 10.01, 16.91], [4.45, 8.17, 17.37], [8.0, 1.89, 17.37], [0.89, 3.14, 17.37], [0.89, 6.92, 17.37], [2.69, 6.48, 17.4], [-0.91, 3.58, 17.4], [4.08, 1.31, 17.64], [-2.3, 8.75, 17.64], [1.25, 1.37, 17.73], [0.52, 8.69, 17.73], [7.24, 3.95, 18.22], [5.21, 6.11, 18.22], [3.56, 5.03, 18.46], [5.34, 0.0, 18.46], [0.0, 0.0, 18.46], [-1.78, 5.03, 18.46], [-0.12, 6.11, 18.69], [1.9, 3.95, 18.69], [5.86, 8.69, 19.18], [6.59, 1.37, 19.18], [3.03, 8.75, 19.28], [9.42, 1.31, 19.28], [4.43, 3.58, 19.51], [8.02, 6.48, 19.51], [2.67, 1.89, 19.55], [-0.89, 8.17, 19.55], [6.22, 6.92, 19.55], [6.22, 3.14, 19.55], [-2.3, 10.01, 20.0], [4.08, 0.05, 20.0], [-1.31, 4.27, 20.24], [3.09, 5.79, 20.24], [8.0, 0.0, 20.63], [0.89, 5.03, 20.63], [-0.89, 2.51, 20.63], [2.67, 7.54, 20.63], [0.91, 2.7, 21.03], [0.87, 7.36, 21.03], [6.64, 3.68, 21.26], [5.8, 6.38, 21.26], [8.0, 5.66, 21.72], [4.45, 4.4, 21.72], [4.45, 0.63, 21.72], [-2.67, 9.43, 21.72], [-1.66, 7.88, 21.76], [3.43, 2.18, 21.76], [3.68, 8.29, 21.99], [8.77, 1.77, 21.99], [6.24, 0.88, 22.09], [6.21, 9.18, 22.09], [2.25, 4.44, 22.58], [-0.47, 5.62, 22.58], [0.0, 7.54, 22.81], [5.34, 7.54, 22.81], [1.78, 2.51, 22.81], [7.11, 2.51, 22.81], [1.31, 0.59, 23.05], [0.47, 9.47, 23.05], [7.98, 4.15, 23.54], [4.46, 5.91, 23.54], [6.99, 6.8, 23.63], [5.46, 3.26, 23.63], [1.65, 7.24, 23.84], [0.13, 2.85, 23.86], [2.67, 9.44, 23.89], [9.78, 0.63, 23.93], [-0.88, 4.39, 23.91], [2.66, 5.7, 23.84], [7.59, 1.37, 24.39], [4.84, 8.7, 24.39], [2.64, 2.3, 24.58], [-0.89, 7.74, 24.6], [6.24, 5.01, 24.95], [2.63, -0.0, 25.0], [4.42, 2.55, 25.0], [7.98, 7.56, 24.99], [4.82, 0.77, 25.34], [-3.1, 9.32, 25.38], [2.31, 5.1, 25.51], [-0.53, 4.93, 25.64], [0.97, 3.12, 26.11], [0.88, 6.91, 26.05], [4.39, 8.2, 26.11], [8.02, 1.84, 26.14], [9.83, 1.45, 26.18], [2.59, 8.6, 26.14], [7.66, 6.27, 26.3], [4.95, 3.73, 26.31], [4.78, 6.42, 26.44], [7.69, 3.6, 26.56], [0.14, 8.94, 27.07], [1.76, 1.02, 27.11], [0.09, 0.06, 27.3], [8.9, 4.99, 27.16], [3.53, 5.01, 27.09], [5.23, 0.07, 27.05], [6.94, 0.91, 27.34], [5.41, 8.96, 27.46], [2.63, 3.43, 27.47], [-0.63, 6.45, 27.89], [-0.24, 3.96, 28.16], [1.99, 6.0, 27.85], [-2.76, 8.51, 28.03], [4.6, 1.32, 28.33], [6.32, 6.88, 28.1], [6.16, 3.08, 28.33], [2.86, 1.91, 28.41], [-1.01, 8.26, 28.36], [4.74, 5.02, 28.68], [7.68, 5.09, 28.79], [10.23, 0.93, 28.96], [8.14, 0.1, 29.21], [9.77, 2.66, 29.41], [7.97, 2.26, 29.33], [7.7, 0.08, 53.19], [2.36, 9.13, 51.93], [4.14, 2.1, 51.84], [2.36, 6.7, 51.35], [2.37, 1.67, 50.27], [4.14, 7.07, 49.78], [2.36, 4.02, 49.6], [4.14, 9.42, 49.05], [4.14, 4.36, 48.01], [2.36, 9.06, 47.46], [4.14, 2.03, 47.29], [2.36, 6.73, 46.73], [2.36, 1.7, 45.7], [4.14, 7.06, 45.14], [2.37, 4.04, 45.03], [4.15, 9.4, 44.48], [4.14, 4.37, 43.44], [2.37, 9.07, 42.89], [4.14, 2.03, 42.77], [2.36, 6.73, 42.22], [2.36, 1.7, 41.18], [4.14, 7.06, 40.62], [2.37, 4.04, 40.51], [4.15, 9.4, 39.96], [4.14, 4.37, 38.92], [2.37, 9.07, 38.37], [4.14, 2.03, 38.26], [2.36, 6.73, 37.7], [2.36, 1.7, 36.67], [4.13, 7.05, 36.09], [2.36, 4.05, 35.95], [4.11, 9.4, 35.49], [4.1, 4.33, 34.32], [2.34, 9.0, 33.89], [4.11, 1.91, 33.8], [0.95, 6.82, 31.19], [2.31, 0.97, 32.51], [2.63, 8.26, 30.2], [2.55, 3.02, 30.44], [4.06, 4.85, 30.39], [0.59, 0.08, 53.19], [5.92, 9.13, 51.93], [7.7, 2.1, 51.84], [5.92, 6.7, 51.35], [5.92, 1.67, 50.27], [7.7, 7.07, 49.78], [5.92, 4.02, 49.6], [-2.97, 9.42, 49.05], [7.69, 4.36, 48.01], [5.92, 9.06, 47.46], [7.7, 2.03, 47.29], [5.91, 6.73, 46.73], [5.91, 1.7, 45.7], [7.69, 7.06, 45.14], [5.92, 4.04, 45.03], [-2.97, 9.4, 44.48], [7.7, 4.37, 43.44], [5.93, 9.07, 42.89], [7.7, 2.03, 42.77], [5.91, 6.73, 42.22], [5.91, 1.7, 41.18], [7.69, 7.06, 40.62], [5.92, 4.04, 40.51], [-2.97, 9.4, 39.96], [7.7, 4.37, 38.92], [5.93, 9.07, 38.37], [7.7, 2.03, 38.26], [5.91, 6.73, 37.7], [5.91, 1.7, 36.67], [7.69, 7.06, 36.11], [5.89, 4.07, 35.91], [-2.96, 9.41, 35.51], [7.69, 4.37, 34.36], [5.91, 9.02, 33.92], [7.67, 1.94, 33.94], [4.0, 7.14, 31.79], [5.95, 1.01, 32.54], [5.93, 7.95, 30.62], [6.0, 3.8, 31.19], [7.86, 5.09, 30.63], [4.14, 0.08, 53.19], [-1.19, 9.13, 51.93], [0.59, 2.1, 51.84], [-1.2, 6.7, 51.35], [9.48, 1.67, 50.27], [0.58, 7.07, 49.78], [-1.19, 4.02, 49.6], [0.58, 9.42, 49.05], [0.58, 4.36, 48.01], [-1.2, 9.06, 47.46], [0.58, 2.03, 47.29], [-1.2, 6.73, 46.73], [9.47, 1.7, 45.7], [0.58, 7.06, 45.14], [-1.19, 4.04, 45.03], [0.59, 9.4, 44.48], [0.59, 4.37, 43.44], [-1.19, 9.07, 42.89], [0.58, 2.03, 42.77], [-1.2, 6.73, 42.22], [9.47, 1.7, 41.18], [0.58, 7.06, 40.62], [-1.19, 4.04, 40.51], [0.59, 9.4, 39.96], [0.59, 4.37, 38.92], [-1.19, 9.07, 38.37], [0.58, 2.03, 38.26], [-1.2, 6.73, 37.7], [9.47, 1.7, 36.67], [0.59, 7.06, 36.12], [-1.21, 4.07, 35.97], [0.59, 9.43, 35.51], [0.57, 4.4, 34.38], [-1.17, 8.96, 33.99], [0.56, 1.96, 33.85], [7.87, 7.32, 31.91], [9.41, 1.05, 32.61], [-0.84, 8.31, 30.61], [-0.96, 3.95, 31.28], [0.67, 5.5, 28.94]], "largest_force_eV_per_A": 0.014}, "notes_on_the_results": {"warnings": ["Gd₃Ga₅O₁₂'s bare levels, and so the dipole, are those of its partly filled plane, and may be far from a real surface's. So may the line-up, where the crystals hardly bond.", "The joined cell has rearranged, moving an atom of Ge in GeS by 2.4 Å, and another search could end elsewhere.", "The crystals have begun to react or mix, and the values include that. These atoms have lost at least half of their shortest bonds to their own crystal, and are bonded to the other: 1 S of GeS (from Ge to Ga) and 1 Ge of GeS (from S to O)."]}, "run_times": ["structure search with the learned potential PET-MAD and D3 (320 atoms): 2,024 s on 16 vCPUs (AMD EPYC).", "r²SCAN+rVV10 potentials and edges of a bulk crystal in our DFT code (80 atoms): 51 s on 16 vCPUs (Intel Xeon).", "HSE06 band edges of a bulk crystal in our DFT code (80 atoms): 494 s on 60 vCPUs (AMD EPYC).", "r²SCAN+rVV10 potentials and edges of a bulk crystal in our DFT code (8 atoms): 6 s on 16 vCPUs (Intel Xeon).", "HSE06 band edges of a bulk crystal in our DFT code (8 atoms): 6 s on 16 vCPUs (AMD EPYC).", "r²SCAN+rVV10 relaxation of a slab in our DFT code, 2 runs (320 atoms): 3,985 to 6,168 s each on 60 vCPUs (AMD EPYC, Intel Xeon).", "r²SCAN+rVV10 single point of a slab in our DFT code (320 atoms): 1,928 s on 60 vCPUs (Intel Xeon).", "r²SCAN+rVV10 relaxation of a slab in our DFT code (200 atoms): 4,724 s on 16 vCPUs (Intel Xeon).", "r²SCAN+rVV10 single point of a slab in our DFT code (200 atoms): 589 s on 16 vCPUs (AMD EPYC).", "r²SCAN+rVV10 relaxation of a slab in our DFT code (120 atoms): 112 s on 16 vCPUs (AMD EPYC).", "r²SCAN+rVV10 single point of a slab in our DFT code (120 atoms): 142 s on 16 vCPUs (AMD EPYC)."]}